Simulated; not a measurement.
{"capacitor": "A film of wurtzite Al₀.₆₇Sc₀.₃₃N (0001), 8 cation planes thick, at the polar bulk's lattice, between W(110) electrodes, polarised upwards, with one N moved from the film's outermost layer into the electrode at the top face", "model": "It's a periodic stack at 0 K, which starts as one domain with abrupt, coherent interfaces, though the search may move their outermost anions. One slab of the electrode joins the film's top to the next image's bottom, which shorts the capacitor. The cell's area is 82.9 Å², each plane has 9 of the film's cations, and the electrodes are strained onto it. The alloy is one ordered arrangement, with the same composition in every layer, and its rarer cations in zigzag chains of neighbours across the film, so its gap can differ from a random alloy's. Unless a change is named, the film starts stoichiometric, in whole bilayers. Polarisation is counted from the flat, layered form's, so it points to the metal-polar face.", "method": "Plane-wave PAW DFT in VASP 6.6.1 at 520 eV, with 3 irreducible k-points, Gaussian smearing of 0.15 eV and no spin. For each face the learned potential PET-MAD proposed structures, from a basin-hopping search of the registry and the outermost atoms' places, at one orientation of the electrode. Where it found several low ones, they were ranked by three DFT steps each, in a film of 6 cation planes whose middle was held as in the bulk. The whole stack's atoms and its third cell vector were then relaxed in r²SCAN+rVV10, with PET-MAD proposing the steps. Every other method is a single point on that structure. In that relaxed stack PET-MAD tried 9 anions to take and 24 places for the atom. After three DFT steps its best starts had 0.00 eV and 0.08 eV over the one that was relaxed in r²SCAN+rVV10, as a neutral cell. The defect repeats every 83 Å² (1.2×10¹⁴ cm⁻²), with its nearest image 5.6 Å away. A defect can trade electrons with the electrodes, and a charged one is then a sheet of charge, which can cost more than a dilute one would. No atom enters or leaves the cell. Where atoms took each other's sites, the defect is given where it ended. The emptied site is carried with the cation planes beside it. The bands' shifts are those of the electrostatic potential at the cations. A barrier is the distance from the Fermi level to the film's band edge, extrapolated to its outermost cations along the straight line of the electrostatic potential at its middle's atoms, whose slope is the field. In a polar (001) fluorite that line is fitted with a tail from each face, which falls to 31% a plane, so its field is the one that the middle would have without the faces' distortions. r²SCAN+rVV10's edges are those of a crystal that repeats the film's middle, on a Γ-centred mesh and without spin–orbit coupling. A layer's offset is null where it lacks a fifth or more of the bulk's anions.", "known_errors": "These energies have no measured values to be checked against. Faces of nearly the same energy can have very different barriers, and the search can miss a lower one. Between HfO₂, Hf₀.₅Zr₀.₅O₂ and ZrO₂ on one electrode, beyond the usual shift between those films, 30% of the barriers differed by over 0.25 eV (14% of their mean), and the worst by 2.5 eV, which can reverse the change on switching. So such a difference may come from the face that was found, and not from the film or electrode.", "numerical_checks": "The relaxation took 6 DFT points, and left a largest force of 0.044 eV/Å. A single point with spin ended with no moment over 0.05 µB.", "the_film's_bulk": {"lattice": "stress-free", "atoms_in_its_cell": 12, "that_cell's_r²SCAN+rVV10_edges_A": [5.636, 5.657, 4.96], "angles_deg": [90.0, 90.0, 119.9], "gaps_eV": {"r²SCAN+rVV10": 3.28, "PBEsol": 2.8, "LDA": 2.75, "RPBE": 2.94, "TASK": 3.93, "HSE06": 4.2}, "the_polar_phase's_r²SCAN+rVV10_polarisation_across_the_film_uC_per_cm2": 106.3, "its_PBEsol_optical_permittivity": 5.7}, "the_electrodes": {"crystal": "bcc W", "face": "W(110)", "r²SCAN+rVV10_bulk_a_b_c_A": [3.153, 3.153, 3.153], "principal_strains_to_fit_the_film_percent": [3.2, -4.7], "atomic_planes": 5, "atoms_in_its_first_plane": {"W": 12}}, "energy_to_make_it_eV": {"r²SCAN+rVV10": 2.53, "PBEsol": 1.9, "LDA": 1.83, "RPBE": 2.27, "the_methods_agree_in_sign": "yes", "PBEsol_on_a_finer_k-mesh": 1.85}, "without_the_defect": {"outcome": "It stays polar, with 103% of the bulk's polarisation across its middle.", "r²SCAN+rVV10_barriers_at_the_bottom_and_top_eV": {"for_electrons": [0.98, 1.5], "for_holes": [2.36, 1.85]}, "r²SCAN+rVV10_upward_field_MV_per_cm": 2.9}, "r²SCAN+rVV10_surroundings": {"the_emptied_site": {"height_above_the_bottom_cation_plane_A": 16.89, "its_nearest_atoms_before_A": "Al 1.89; Al 1.89; Sc 2.09; Sc 2.15", "and_after_A": "Al 1.98; Al 2.08; Sc 2.28; Sc 2.36"}, "the_moved_or_added_atom": {"height_above_the_bottom_cation_plane_A": 20.97, "its_nearest_atoms_A": "W 2.00; W 2.06; W 2.12; W 2.17; W 2.18; W 2.25", "Bader_charge_e": -1.45, "depth_past_the_electrode's_first_plane_of_metal_A": 0.92}, "electrons_that_the_electrode's_own_atoms_gain_at_the_bottom_and_top_by_Bader": [0.02, -1.17], "cation_planes_from_the_bottom": {"height_A": [0.0, 2.49, 4.97, 7.45, 9.94, 12.42, 14.9, 17.51], "cations'_offset_above_their_layer's_anions_A": [0.53, 0.51, 0.51, 0.51, 0.51, 0.51, 0.51, 0.61], "that_offset_in_the_bulk_A": [0.5, 0.5, 0.5, 0.5, 0.5, 0.5, 0.5, 0.5], "states_at_the_Fermi_level_per_eV_and_cation": [0.05, 0.0051, 0.00073, 0.00012, 0.00039, 0.0015, 0.016, 0.071], "cations'_mean_Bader_charge_e": [2.18, 2.22, 2.23, 2.23, 2.23, 2.22, 2.22, 1.89], "that_offset_without_the_defect_A": [0.55, 0.52, 0.52, 0.52, 0.52, 0.52, 0.52, 0.55], "the_defect's_shift_of_the_bands_against_the_Fermi_level_eV": [-0.01, -0.05, -0.1, -0.15, -0.21, -0.24, -0.29, -0.27]}}, "r²SCAN+rVV10_structure": {"formula": "Sc24N72Al48W60", "cell_A": [[5.636, 0.0, 0.0], [-2.818, 14.715, 0.0], [-1.323, -2.742, 31.606]], "only_these_atoms_are_printed": "those within 4.5 Å of the defect", "the_emptied_site_x_y_z_A": [5.42, 0.02, 16.89], "atoms_x_y_z_A": "N 1.77 3.10 14.31; N 1.80 12.94 14.31; N 4.58 1.80 14.33; N 2.03 0.01 14.48; Sc 5.58 0.02 14.62; Al 0.03 13.05 14.93; Al 0.01 3.22 14.95; Al 2.81 1.69 14.97; Al 2.85 11.54 14.98; N 0.16 12.99 16.79; N 0.07 3.08 16.83; N 2.98 11.74 16.84; N 2.88 1.81 16.85; N -0.14 9.83 17.24; Sc 2.10 9.84 17.41; Al 1.85 3.30 17.51; Sc 2.06 0.01 17.52; Al -0.90 11.63 17.53; Al 1.86 13.05 17.62; Al 4.59 1.78 17.63; W -0.24 9.78 19.43; W 4.82 0.08 19.87; W 0.15 2.60 20.04; W 1.94 7.44 20.08; W -1.85 12.42 20.09; W 0.89 12.39 20.11; W -0.89 7.46 20.14; W 2.82 9.94 20.20; W 1.99 0.11 20.25; N 0.86 10.45 20.97; W 1.02 8.72 22.29; W -0.82 11.15 22.29; W 2.90 13.64 22.32; W 0.13 13.62 22.33; W 3.83 8.70 22.33; W 0.12 6.26 22.33; W 2.08 11.23 22.43; W 0.12 9.94 24.55; W 1.06 12.40 24.58; W 2.95 9.94 24.58"}, "notes_on_the_results": {"doubts": ["At one face or both, the electrode's atoms moved by a median of up to 0.4 Å against the film, so the energy includes its sliding or rearranging."]}, "run_times": ["r²SCAN+rVV10 relaxation of the film's bulk crystal in VASP (12 atoms): 1,844 s on 32 vCPUs (AMD EPYC).", "r²SCAN+rVV10, PBEsol, LDA, RPBE, TASK band edges of the film's bulk crystal in VASP (12 atoms): 82 s on 32 vCPUs (Intel Xeon).", "HSE06 band edges of the film's bulk crystal in VASP (12 atoms): 927 s on 32 vCPUs (AMD EPYC).", "r²SCAN+rVV10 Berry phases and PBEsol optical permittivity of the film's bulk crystal in VASP (12 atoms): 672 s on 32 vCPUs (AMD EPYC).", "r²SCAN+rVV10 relaxation of an electrode's bulk crystal in VASP (2 atoms): 181 s on 16 vCPUs (AMD EPYC).", "search for an interface's structure with the learned potential PET-MAD, 2 runs (132 atoms): 449 to 758 s each on 32 vCPUs (AMD EPYC, Intel Xeon).", "first relaxation of a capacitor with the learned potential PET-MAD, 8 runs (168 to 204 atoms): 21 to 51 s each on 8 vCPUs (AMD EPYC).", "r²SCAN+rVV10 relaxation of a capacitor in VASP, with steps from PET-MAD, 12 runs (168 to 204 atoms): 2,080 to 6,997 s each on 32 vCPUs (AMD EPYC, Intel Xeon).", "search for a defect's site with the learned potential PET-MAD (204 atoms): 211 s on 32 vCPUs (AMD EPYC).", "r²SCAN+rVV10 single point of a capacitor in VASP, with Bader charges by critic2, 2 runs (204 atoms): 1,304 to 2,244 s each on 32 vCPUs (AMD EPYC, Intel Xeon).", "PBEsol, LDA, RPBE single points of a capacitor in VASP, 2 runs (204 atoms): 1,880 to 2,638 s each on 32 vCPUs (AMD EPYC).", "PBEsol single point of a capacitor in VASP, 2 runs (204 atoms): 1,081 to 1,487 s each on 32 vCPUs (AMD EPYC, Intel Xeon).", "r²SCAN+rVV10 single point of a capacitor with spin in VASP, 2 runs (204 atoms): 3,350 to 4,537 s each on 32 vCPUs (AMD EPYC, Intel Xeon).", "TASK single point of a capacitor in VASP (204 atoms): 2,577 s on 32 vCPUs (AMD EPYC).", "r²SCAN+rVV10 band edges and Berry phase of a crystal that repeats the film's middle in VASP (12 atoms): 82 s on 32 vCPUs (Intel Xeon)."]}